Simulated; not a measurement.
{"material": "P2₁ HfZrO₄(001) [ferroelectric hafnia (100)] on R-3c AlF₃(01-12)", "family": "junctions of semiconductors and insulators", "design": {"substrate": "AlF3", "film": "HfZrO4 P2_1", "fit": 1}, "method": "One abrupt interface between two stoichiometric slabs in vacuum, at 0 K, with the film strained to the substrate. Indices are on the axes of each space group's standard setting. Each crystal was relaxed beforehand in r²SCAN+rVV10 in VASP. The learned potential PET-MAD ranked its faces and endings, and with D3 chose the arrangement, and but for magnetic metals and some other magnets set the film's thinning and inner displacements and each slab's far face, which DFT holds as they are. r²SCAN+rVV10 in our DFT code (PAW, 480 eV, dipole correction) relaxed up to 6 Å on each side of the interface, and the same atoms of each slab alone, for up to three pairs of endings. The values are those of the pair with the highest work of separation less the cost of its two cuts, which is the potential's less what the bare slabs gain in DFT. Band edges are those of the unstrained bulk crystals in HSE06, plus any spin–orbit shift from r²SCAN in VASP, lined up by the atoms' potentials in each slab's middle, and followed to the interface along any field there.", "check_against_measurements": {"summary": "The valence offsets were compared with published measurements on 103 pairs, whatever face was measured, and the conduction offsets on 40, many of them derived from measured gaps. They were 0.91 and 0.93 eV off (root mean square). Half of the valence offsets were within 0.38 eV, but 19 missed by over 1 eV, and the worst by 3.9 eV. Sorted afterwards, those with a face that is said to be made neutral by a partly filled plane, or with a warning of a field, did no better than predicting no change, and those with a gap of over 6 eV were about 1.2 eV off. The work and the dipole are unchecked. About a fifth of the library was added after this comparison: most of its magnets, ordered alloys and semimetals, every crystal of over 24 atoms, and those with Pr, Nd or a noble gas.", "properties": {"valence offset": {"bar": "missed, with a mean error in a change of 0.92 eV, against a bar of 0.35 and 1.76 for predicting no change", "least_change_taken_as_resolved": "0.95 eV"}, "conduction offset": {"bar": "missed, with a mean error in a change of 0.70 eV, against a bar of 0.35 and 1.42 for predicting no change", "least_change_taken_as_resolved": "0.95 eV"}}}, "known_limit": "Our DFT code often warns that a k-mesh, which is shifted off Γ, lacks the crystal's symmetry. For 107 bulk crystals with that warning, the HSE06 gaps were within 0.1 eV of VASP's. Its effect on the slabs is untested.", "warnings": ["Under this face, HfZrO₄'s ordered cell has planes with unlike shares of Hf and Zr, where a random alloy's are alike. So its bare levels and the values belong to this ordering and ending, and needn't be the alloy's.", "HfZrO₄ is a small ordered cell, which stands for a crystal whose mixed atoms are usually disordered. Its gap and band edges may differ from a random one's by a few tenths of an eV.", "Nothing tests how far the two crystals would react in time, or whether this interface could be grown. Other faces, endings or oxygen contents can give very different values."], "caution": "Some of these results are doubtful; see the notes after them.", "substrate": {"formula": "AlF3", "space_group": "R-3c", "lattice_lengths_A": [4.795, 4.795, 12.48], "face": "(01-12)", "cells_in_the_ending": 1, "outer_planes_before_relaxing": "F, F₂ at 1.4 Å, Al₂ at 1.7 Å, F₂ at 2.1 Å (the cut goes through a plane of F₂, and leaves it partly filled, with F)", "on_the_relaxed_bare_face": "each element's outermost atom lies at a depth of 0.0 Å for F and 1.6 Å for Al", "hse06_gap_eV": 10.75, "r2scan_rvv10_gap_without_spin_orbit_coupling_eV": 9.22, "spin_orbit_coupling_included": false, "bare_ionisation_energy_eV": 13.56, "bare_electron_affinity_eV": 2.81}, "film": {"formula": "HfZrO4", "space_group": "P2_1", "lattice_lengths_A": [5.039, 5.06, 5.247], "face": "(001)", "cells_in_the_ending": 1, "outer_planes_before_relaxing": "O, O at 0.5 Å, Hf at 1.0 Å, Hf at 1.4 Å (the cut goes through a plane of O₂, and leaves it partly filled, with O)", "on_the_relaxed_bare_face": "each element's outermost atom lies at a depth of 0.0 Å for O, 0.9 Å for Hf and 3.6 Å for Zr", "note": "The lattice lengths are the unstrained crystal's, and the bare levels the strained film's.", "hse06_gap_eV": 5.72, "r2scan_rvv10_gap_without_spin_orbit_coupling_eV": 4.6, "spin_orbit_coupling_included": true, "bare_ionisation_energy_eV": 8.76, "bare_electron_affinity_eV": 3.04}, "fit": "1 cell of HfZrO₄(001) on 1 of AlF₃(01-12), with [100] along [2-1-10], in 24.0 Å² and 96 atoms; the film is strained by −1.2% and −4.9% in the plane and +2.7% along its normal", "values": {"valence_offset_eV": 3.23, "conduction_offset_eV": -1.8, "work_of_separation_J_per_m2": 1.84, "shortest_distance_across_A": 1.83, "interface_dipole_eV": -1.57, "alignment": "straddling (type I), with the lower conduction edge in HfZrO₄ and the higher valence edge in HfZrO₄"}, "standard_errors": {"valence_offset_eV": 0.01, "conduction_offset_eV": 0.01, "interface_dipole_eV": 0.07}, "definitions": {"valence_offset_eV": "The film's valence edge less the substrate's.", "conduction_offset_eV": "The film's conduction edge less the substrate's.", "work_of_separation_J_per_m2": "The energy to part the interface into two relaxed slabs, with the film still strained.", "shortest_distance_across_A": "The shortest distance between an atom of the substrate and one of the film.", "interface_dipole_eV": "How far joining raises the film's levels against the substrate's, from where a common vacuum level puts them.", "standard_errors": "Rough allowances for tied endings, a field in a slab, charge in r²SCAN's bands or a semimetal's gap on the k-mesh. They aren't statistical, and leave out the method's own error."}, "search": ["the learned potential PET-MAD, with D3's dispersion, relaxed 64 placings of 2 pairs of endings, and has a work of separation of 1.80 J/m² for this one", "AlF₃ ends, before relaxing and in one cell of its face, in F, F₂ at 1.4 Å, Al₂ at 1.7 Å, F₂ at 2.1 Å (the cut goes through a plane of F₂, and leaves it partly filled, with F)", "HfZrO₄ ends, before relaxing and in one cell of its face, in O, O at 0.5 Å, Hf at 1.0 Å, Hf at 1.4 Å (the cut goes through a plane of O₂, and leaves it partly filled, with O)", "HfZrO₄'s indices are on its ordered cell's axes, and its (001) is the (100) face of its parent ferroelectric hafnia", "HfZrO₄ is chiral, and the search may have laid it in either hand"], "other_endings": ["in the same DFT with HfZrO₄ ending in O, O at 0.5 Å, Zr at 1.1 Å, Zr at 1.4 Å (the cut goes through a plane of O₂, and leaves it partly filled, with O), which ranks 0.01 J/m² behind: valence offset +3.24 eV, conduction offset −1.78 eV, dipole −1.71 eV and work of separation 1.84 J/m², with a bare ionisation energy of 8.61 eV for HfZrO₄ and O–Al nearest across (its joined cell's furthest atom, of F, moved 0.48 Å)", "another pair of endings ties with the first, in this ranking or in the potential's alone, so its values could have come first"], "bonding": "shortest distance across 1.83 Å (O–Al, the film's atom first); contacts within 1.17 times their covalent radii and 0.7 Å of both atoms' shortest: O–Al 4.2 per nm² at 1.83 Å, Hf–F 12.5 per nm² at 2.22–2.47 Å", "structure": {"cell_A": [[4.795, 0.0, 0.0], [0.0, 4.997, 0.0], [0.0, 0.0, 56.0]], "symbols": "F F F Al Al F F F F F F Al Al F F F F F F Al Al F F F F F F Al Al F F F F F F Al Al F F F F F F Al Al F F F O O Zr Zr O O O O Hf Hf O O O O Zr Zr O O O O Hf Hf O O O O Zr Zr O O O O Hf Hf O O O O Zr Zr O O O O Hf Hf O O", "substrate_atoms": 48, "positions_from_the_learned_potential_A": [[4.31, 1.12, 6.96], [1.52, 2.05, 8.34], [1.11, 4.5, 8.28], [0.03, 0.99, 8.54], [2.39, 3.46, 8.89], [3.43, 4.88, 9.0], [3.85, 2.48, 9.05], [1.85, 3.39, 10.53], [0.47, 0.88, 10.39], [3.83, 4.3, 11.83], [3.35, 1.81, 11.83], [2.4, 3.29, 12.23], [0.01, 0.79, 12.15], [0.96, 2.27, 12.55], [1.44, 4.77, 12.55], [4.31, 0.69, 13.93], [2.88, 3.19, 13.93], [1.44, 1.61, 15.31], [0.96, 4.11, 15.31], [4.8, 0.59, 15.66], [2.4, 3.09, 15.66], [3.35, 4.57, 16.01], [3.84, 2.07, 16.01], [1.91, 2.99, 17.39], [0.48, 0.49, 17.39], [3.84, 3.91, 18.77], [3.35, 1.41, 18.77], [2.4, 2.89, 19.12], [4.8, 0.4, 19.12], [0.96, 1.88, 19.46], [1.44, 4.38, 19.46], [4.31, 0.3, 20.84], [2.88, 2.8, 20.84], [1.45, 1.2, 22.2], [0.95, 3.7, 22.24], [0.0, 0.2, 22.59], [2.39, 2.69, 22.57], [3.35, 4.18, 22.94], [3.85, 1.69, 22.92], [1.87, 2.52, 24.29], [0.52, 0.15, 24.32], [3.9, 3.46, 25.5], [3.39, 0.99, 25.57], [2.48, 2.47, 25.98], [4.77, 4.91, 26.06], [1.07, 1.4, 26.56], [1.53, 3.96, 26.25], [3.38, 2.44, 27.62], [3.98, 2.57, 49.04], [1.53, 0.3, 48.85], [0.29, 3.89, 48.08], [2.79, 1.45, 47.84], [1.8, 3.07, 47.17], [4.07, 0.13, 46.84], [4.09, 2.63, 46.37], [1.81, 0.63, 45.98], [2.81, 3.9, 45.41], [0.24, 1.41, 45.04], [1.19, 3.2, 44.51], [3.72, 0.12, 44.02], [3.71, 2.63, 43.76], [1.14, 0.78, 43.21], [0.24, 3.88, 42.71], [2.84, 1.38, 42.33], [1.94, 3.28, 41.83], [4.18, 0.12, 41.23], [4.18, 2.62, 41.08], [1.92, 0.77, 40.5], [2.85, 3.9, 40.02], [0.23, 1.4, 39.63], [1.16, 3.26, 39.15], [3.71, 0.12, 38.56], [3.7, 2.62, 38.41], [1.14, 0.78, 37.82], [0.24, 3.88, 37.32], [2.84, 1.38, 36.94], [1.94, 3.28, 36.44], [4.18, 0.12, 35.84], [4.18, 2.62, 35.69], [1.92, 0.77, 35.11], [2.85, 3.9, 34.62], [0.23, 1.4, 34.24], [1.16, 3.26, 33.75], [3.71, 0.12, 33.18], [3.71, 2.61, 33.01], [1.14, 0.8, 32.4], [0.25, 3.88, 31.92], [2.85, 1.39, 31.56], [1.97, 3.31, 31.09], [4.18, 0.14, 30.49], [4.13, 2.61, 30.27], [1.95, 0.72, 29.62], [2.86, 3.93, 29.19], [0.27, 1.43, 28.9], [1.2, 3.13, 28.54], [4.14, 4.96, 27.78]], "relaxed_positions_A": [[4.31, 1.12, 6.96], [1.52, 2.05, 8.34], [1.11, 4.5, 8.28], [0.03, 0.99, 8.54], [2.39, 3.46, 8.89], [3.43, 4.88, 9.0], [3.85, 2.48, 9.05], [1.85, 3.39, 10.53], [0.47, 0.88, 10.39], [3.83, 4.3, 11.83], [3.35, 1.81, 11.83], [2.4, 3.29, 12.23], [0.01, 0.79, 12.15], [0.96, 2.27, 12.55], [1.44, 4.77, 12.55], [4.31, 0.69, 13.93], [2.88, 3.19, 13.93], [1.44, 1.61, 15.31], [0.96, 4.11, 15.31], [4.8, 0.59, 15.66], [2.4, 3.09, 15.66], [3.35, 4.57, 16.01], [3.84, 2.07, 16.01], [1.91, 2.99, 17.39], [0.48, 0.49, 17.39], [3.84, 3.91, 18.77], [3.35, 1.41, 18.77], [2.4, 2.89, 19.12], [4.8, 0.4, 19.12], [0.96, 1.88, 19.46], [1.44, 4.38, 19.46], [4.31, 0.3, 20.84], [2.88, 2.8, 20.84], [1.45, 1.2, 22.2], [0.95, 3.71, 22.24], [0.0, 0.2, 22.58], [2.39, 2.69, 22.56], [3.35, 4.18, 22.93], [3.84, 1.68, 22.92], [1.87, 2.53, 24.29], [0.52, 0.15, 24.32], [3.9, 3.46, 25.49], [3.38, 0.99, 25.56], [2.48, 2.47, 25.97], [4.76, 4.91, 26.05], [1.07, 1.41, 26.56], [1.53, 3.96, 26.25], [3.38, 2.44, 27.61], [3.98, 2.56, 49.04], [1.53, 0.29, 48.85], [0.29, 3.89, 48.08], [2.8, 1.44, 47.84], [1.8, 3.06, 47.17], [4.07, 0.12, 46.84], [4.09, 2.62, 46.37], [1.81, 0.62, 45.98], [2.82, 3.89, 45.41], [0.24, 1.41, 45.04], [1.19, 3.2, 44.51], [3.72, 0.12, 44.02], [3.71, 2.62, 43.76], [1.15, 0.77, 43.2], [0.25, 3.87, 42.71], [2.85, 1.37, 42.33], [1.95, 3.27, 41.83], [4.18, 0.11, 41.23], [4.18, 2.61, 41.08], [1.92, 0.76, 40.5], [2.85, 3.89, 40.01], [0.24, 1.39, 39.63], [1.17, 3.25, 39.14], [3.71, 0.11, 38.56], [3.7, 2.61, 38.41], [1.15, 0.77, 37.81], [0.24, 3.87, 37.32], [2.84, 1.37, 36.94], [1.94, 3.27, 36.44], [4.18, 0.11, 35.84], [4.18, 2.61, 35.69], [1.92, 0.76, 35.11], [2.85, 3.89, 34.62], [0.24, 1.39, 34.24], [1.17, 3.25, 33.75], [3.7, 0.11, 33.18], [3.71, 2.61, 33.02], [1.13, 0.81, 32.4], [0.25, 3.87, 31.92], [2.84, 1.38, 31.56], [1.98, 3.32, 31.1], [4.18, 0.13, 30.49], [4.13, 2.6, 30.27], [1.95, 0.72, 29.62], [2.86, 3.93, 29.19], [0.27, 1.43, 28.9], [1.2, 3.13, 28.56], [4.14, 4.96, 27.77]], "largest_force_eV_per_A": 0.044}, "notes_on_the_results": {"warnings": ["AlF₃'s bare levels, and so the dipole, are those of its partly filled plane, and may be far from a real surface's. So may the line-up, where the crystals hardly bond.", "In the slab of HfZrO₄, the elements' potentials have shifted from the bulk's by amounts that differ by 0.28 eV, and their mean places its edges.", "HfZrO₄'s bare levels, and so the dipole, are those of its partly filled plane, and may be far from a real surface's. So may the line-up, where the crystals hardly bond."]}, "run_times": ["structure search with the learned potential PET-MAD and D3 (96 atoms): 366 s on 16 vCPUs (AMD EPYC).", "r²SCAN+rVV10 potentials and edges of a bulk crystal in our DFT code, 2 runs (8 to 12 atoms): 9 s each on 16 vCPUs (AMD EPYC).", "HSE06 band edges of a bulk crystal in our DFT code, 2 runs (8 to 12 atoms): 10 to 15 s each on 16 vCPUs (Intel Xeon).", "r²SCAN+rVV10 relaxation of a slab in our DFT code, 5 runs (48 to 96 atoms): 51 to 102 s each on 16 vCPUs (AMD EPYC).", "r²SCAN+rVV10 single point of a slab in our DFT code, 5 runs (48 to 96 atoms): 27 to 92 s each on 16 vCPUs (AMD EPYC, Intel Xeon)."]}